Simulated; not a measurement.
{"formula": "TlP3O9", "space_group": "Cc", "property": "orbital make-up of the electronic states", "method": {"name": "r²SCAN, with Löwdin's projections of the states", "program": "our DFT code", "known_error": "In our tests on 61 crystals, our DFT code and VASP agreed within 0.05 eV on a centre and 1 point on a share nine times in ten, but another choice of orbitals often changes a share by 10 to 60% of itself, and typically moves a centre by 0.1 eV, or by 0.3 for an early metal's d and 0.7 for a metal's p."}, "notes": ["Our DFT code projects the states on free atoms' orbitals, made orthogonal by Löwdin's method, and our own script averages over energy, so counts and shares are approximate.", "A shell's centre is the mean energy of the middle 80% of its filled states, over all its element's atoms, and its marks are the means around their 10% and 90% points. Its count includes its share of the bonds, so a formally empty shell has one too.", "Energies are from the valence-band top, and states are counted down to −12 eV, or −17 for Tl 6s. A shell may have gaps between its marks, so its centre is a mean and needn't be a level. Weight in a distant band can pull a mark far out, and the centre too.", "The shares of the highest filled and the lowest empty state are means over any states that are degenerate with them. Those within 0.3 eV can differ, since a flatter band nearby can outweigh that state.", "The rest of the states lies in shells that aren't named, such as most elements' outer s, or in no orbital, as between the atoms.", "These states are calculated without spin–orbit coupling, which would split Tl 6p.", "The remaining notes are on the crystal's structure and ground state.", "The gap in r²SCAN is typically 20 to 30% too narrow, by our tests."], "caution": "Some of these results are doubtful; see the notes after them.", "structure": {"cell": {"a": 13.794, "b": 6.709, "c": 9.791, "beta": 128.6}, "sites": [["Tl", "4a", 0, 0.233, 0], ["P", "4a", 0.1452, 0.4171, 0.8264], ["P", "4a", 0.2529, 0.0808, 0.7701], ["P", "4a", 0.351, 0.3949, 0.6677], ["O", "4a", 0.0479, 0.3385, 0.8343], ["O", "4a", 0.1012, 0.4982, 0.155], ["O", "4a", 0.1266, 0.0325, 0.605], ["O", "4a", 0.2268, 0.4183, 0.4721], ["O", "4a", 0.2445, 0.2479, 0.8797], ["O", "4a", 0.3304, 0.184, 0.7189], ["O", "4a", 0.3299, 0.0817, 0.3954], ["O", "4a", 0.3529, 0.4462, 0.2764], ["O", "4a", 0.4622, 0.3803, 0.6757]], "relaxed_in": "r²SCAN", "starting_structure": "a guess, made by putting other elements into another crystal's structure, and relaxing or resizing it with learned potentials"}, "values": {"filled_shells": {"Tl 6s": {"electrons_per_atom": 0.7, "centre_eV": -6.38, "lower_mark_eV": -7.7, "upper_mark_eV": -2.3}, "Tl 6p": {"electrons_per_atom": 0.7, "centre_eV": -4.45, "lower_mark_eV": -6.1, "upper_mark_eV": -1.7}, "P 3p": {"electrons_per_atom": 1.1, "centre_eV": -5.7, "lower_mark_eV": -10.1, "upper_mark_eV": -1.8}, "O 2p": {"electrons_per_atom": 5.0, "centre_eV": -2.81, "lower_mark_eV": -7.7, "upper_mark_eV": -0.5}}, "shares_within_0.3_eV_of_the_valence_band_top_percent": {"O 2p": 95, "P 3p": 1, "the rest": 3}, "shares_within_0.3_eV_of_the_conduction_band_bottom_percent": {"Tl 6s": 54, "O 2p": 22, "P 3p": 3, "Tl 6p": 1, "the rest": 20}, "shares_of_the_highest_filled_state_percent": {"O 2p": 95, "P 3p": 1, "the rest": 4}, "shares_of_the_lowest_empty_state_percent": {"Tl 6s": 53, "O 2p": 21, "P 3p": 1, "the rest": 24}}, "ground_state": {"method": "r²SCAN", "program": "our DFT code", "energy_above_hull_meV_per_atom": 0, "magnetic_order": "none"}, "notes_on_the_results": {"notes": ["What a shell has below the lowest energy that is counted, as in the 2s bands of N, O and F, is left out, so its count can be short. That limit may run through a band here, so the marks and centres of P 3p may depend on it."]}, "run_times": {"this_property": ["Our DFT code, r²SCAN single point with density of states (26 atoms, 5×5×5 k-mesh, 10×10×10 k-mesh for the density of states): 2.1 min on 16 vCPUs (AMD EPYC)."]}}